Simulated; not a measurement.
{"series": "Diffusion of B along grain boundaries of Al (fcc)", "what_changes": "the boundary", "about": "These values are gathered from the members' own records, and the series may have further members that aren't given here. A pair of members is compared in the methods that have both. The methods disagree on it if two put it in opposite orders, each by more than any stated margin, and it's otherwise too close to tell if one is within that margin. Signs are counted likewise. A percentage is null where the mean size is within the margin. Agreement between methods doesn't show that they're right.", "quantities": [{"quantity": "activation energy in the easiest direction, in eV", "methods_and_checks": ["r²SCAN forms and saddles in the DFT code, from a learned potential's search, with the other methods as single points on those structures, scaled to their own lattices. They're at 0 K, with one defect in a small periodic cell. Each activation energy counts from the lowest state in its own cell, so a boundary that binds the mover can have a higher one than the crystal and still carry more. H, B, C, N and O were made to travel only as interstitials. This sort missed its lab check, of activation energies in metals. Differences between guests in one metal were off by 0.41 eV, or 148% of their measured size. Differences between metals' self-diffusion were off by 0.50 eV, or 54% of their measured size. Most guests' measurements are of the triple product, which includes segregation, and were compared with the route's top over the guest in the perfect crystal. The median of three of our higher-energy boundaries stood for a polycrystal. Each was taken in its easiest direction, though a real polycrystal needs the harder ones too."], "members": [{"member": "Σ3 (111)[1-10] symmetric tilt boundary", "r²SCAN": 0.98, "PBEsol": 0.85, "RPBE": 0.81}, {"member": "Σ11 (113)[1-10] symmetric tilt boundary", "r²SCAN": 0.87, "PBEsol": 0.76, "RPBE": 0.67}, {"member": "Σ3 (112)[1-10] symmetric tilt boundary", "r²SCAN": 0.47, "PBEsol": 0.43, "RPBE": 0.38}, {"member": "Σ5 (310)[001] symmetric tilt boundary", "r²SCAN": 0.7, "PBEsol": 0.61, "RPBE": 0.56}, {"member": "Σ5 (210)[001] symmetric tilt boundary", "r²SCAN": 0.54, "PBEsol": 0.35, "RPBE": 0.36}], "agreement": {"margin": 0.05, "all methods": {"on_each_member's_sign": {"agree": 5, "disagree": 0}, "on_each_pair's_order": {"agree": 9, "disagree": 1}}, "PBEsol against r²SCAN": {"on_each_member's_sign": {"agree": 5, "disagree": 0}, "on_each_pair's_order": {"agree": 9, "disagree": 1}, "mean_difference": -0.112, "mean_absolute_difference_as_percent_of_the_mean_size": 15.7, "mean_absolute_difference_in_changes_between_members_as_percent_of_their_mean_size": 25.2}, "RPBE against r²SCAN": {"on_each_member's_sign": {"agree": 5, "disagree": 0}, "on_each_pair's_order": {"agree": 9, "disagree": 0, "too_close_to_tell": 1}, "mean_difference": -0.156, "mean_absolute_difference_as_percent_of_the_mean_size": 21.9, "mean_absolute_difference_in_changes_between_members_as_percent_of_their_mean_size": 19.3}}}, {"quantity": "segregation energy of the lowest state, in eV (negative where it's bound)", "methods_and_checks": ["r²SCAN forms and saddles in the DFT code, from a learned potential's search, with the other methods as single points on those structures, scaled to their own lattices. They're at 0 K, with one defect in a small periodic cell. Each activation energy counts from the lowest state in its own cell, so a boundary that binds the mover can have a higher one than the crystal and still carry more. H, B, C, N and O were made to travel only as interstitials. This sort missed its lab check, of activation energies in metals. Differences between guests in one metal were off by 0.41 eV, or 148% of their measured size. Differences between metals' self-diffusion were off by 0.50 eV, or 54% of their measured size. Most guests' measurements are of the triple product, which includes segregation, and were compared with the route's top over the guest in the perfect crystal. The median of three of our higher-energy boundaries stood for a polycrystal. Each was taken in its easiest direction, though a real polycrystal needs the harder ones too."], "members": [{"member": "Σ3 (111)[1-10] symmetric tilt boundary", "r²SCAN": -0.27, "PBEsol": -0.25, "RPBE": -0.25}, {"member": "Σ11 (113)[1-10] symmetric tilt boundary", "r²SCAN": -0.73, "PBEsol": -0.57, "RPBE": -0.5}, {"member": "Σ3 (112)[1-10] symmetric tilt boundary", "r²SCAN": -0.88, "PBEsol": -0.68, "RPBE": -0.59}, {"member": "Σ5 (310)[001] symmetric tilt boundary", "r²SCAN": -0.92, "PBEsol": -0.67, "RPBE": -0.63}, {"member": "Σ5 (210)[001] symmetric tilt boundary", "r²SCAN": -1.06, "PBEsol": -0.78, "RPBE": -0.75}], "agreement": {"margin": 0.05, "all methods": {"on_each_member's_sign": {"agree": 5, "disagree": 0}, "on_each_pair's_order": {"agree": 9, "disagree": 0, "too_close_to_tell": 1}}, "PBEsol against r²SCAN": {"on_each_member's_sign": {"agree": 5, "disagree": 0}, "on_each_pair's_order": {"agree": 9, "disagree": 0, "too_close_to_tell": 1}, "mean_difference": 0.182, "mean_absolute_difference_as_percent_of_the_mean_size": 23.6, "mean_absolute_difference_in_changes_between_members_as_percent_of_their_mean_size": 34.5}, "RPBE against r²SCAN": {"on_each_member's_sign": {"agree": 5, "disagree": 0}, "on_each_pair's_order": {"agree": 9, "disagree": 0, "too_close_to_tell": 1}, "mean_difference": 0.228, "mean_absolute_difference_as_percent_of_the_mean_size": 29.5, "mean_absolute_difference_in_changes_between_members_as_percent_of_their_mean_size": 36.2}}}, {"quantity": "activation energy in the easiest direction less the perfect crystal's, in eV", "methods_and_checks": ["r²SCAN forms and saddles in the DFT code, from a learned potential's search, with the other methods as single points on those structures, scaled to their own lattices. They're at 0 K, with one defect in a small periodic cell. Each activation energy counts from the lowest state in its own cell, so a boundary that binds the mover can have a higher one than the crystal and still carry more. H, B, C, N and O were made to travel only as interstitials. This sort missed its lab check, of activation energies in metals. Differences between guests in one metal were off by 0.41 eV, or 148% of their measured size. Differences between metals' self-diffusion were off by 0.50 eV, or 54% of their measured size. Most guests' measurements are of the triple product, which includes segregation, and were compared with the route's top over the guest in the perfect crystal. The median of three of our higher-energy boundaries stood for a polycrystal. Each was taken in its easiest direction, though a real polycrystal needs the harder ones too."], "members": [{"member": "Σ3 (111)[1-10] symmetric tilt boundary", "r²SCAN": -0.04, "PBEsol": -0.04, "RPBE": -0.03}, {"member": "Σ11 (113)[1-10] symmetric tilt boundary", "r²SCAN": -0.15, "PBEsol": -0.13, "RPBE": -0.17}, {"member": "Σ3 (112)[1-10] symmetric tilt boundary", "r²SCAN": -0.55, "PBEsol": -0.46, "RPBE": -0.46}, {"member": "Σ5 (310)[001] symmetric tilt boundary", "r²SCAN": -0.31, "PBEsol": -0.29, "RPBE": -0.28}, {"member": "Σ5 (210)[001] symmetric tilt boundary", "r²SCAN": -0.47, "PBEsol": -0.54, "RPBE": -0.48}], "agreement": {"margin": 0.05, "all methods": {"on_each_member's_sign": {"agree": 4, "disagree": 0, "too_close_to_tell": 1}, "on_each_pair's_order": {"agree": 9, "disagree": 1}}, "PBEsol against r²SCAN": {"on_each_member's_sign": {"agree": 4, "disagree": 0, "too_close_to_tell": 1}, "on_each_pair's_order": {"agree": 9, "disagree": 1}, "mean_difference": 0.012, "mean_absolute_difference_as_percent_of_the_mean_size": 13.2, "mean_absolute_difference_in_changes_between_members_as_percent_of_their_mean_size": 25.4}, "RPBE against r²SCAN": {"on_each_member's_sign": {"agree": 4, "disagree": 0, "too_close_to_tell": 1}, "on_each_pair's_order": {"agree": 9, "disagree": 0, "too_close_to_tell": 1}, "mean_difference": 0.02, "mean_absolute_difference_as_percent_of_the_mean_size": 10.5, "mean_absolute_difference_in_changes_between_members_as_percent_of_their_mean_size": 19.4}}}, {"quantity": "activation energy of that mover's dilute flux in the easiest direction less the perfect crystal's, in eV (with the segregation energy counted)", "methods_and_checks": ["r²SCAN forms and saddles in the DFT code, from a learned potential's search, with the other methods as single points on those structures, scaled to their own lattices. They're at 0 K, with one defect in a small periodic cell. Each activation energy counts from the lowest state in its own cell, so a boundary that binds the mover can have a higher one than the crystal and still carry more. H, B, C, N and O were made to travel only as interstitials. This sort missed its lab check, of activation energies in metals. Differences between guests in one metal were off by 0.41 eV, or 148% of their measured size. Differences between metals' self-diffusion were off by 0.50 eV, or 54% of their measured size. Most guests' measurements are of the triple product, which includes segregation, and were compared with the route's top over the guest in the perfect crystal. The median of three of our higher-energy boundaries stood for a polycrystal. Each was taken in its easiest direction, though a real polycrystal needs the harder ones too."], "members": [{"member": "Σ3 (111)[1-10] symmetric tilt boundary", "r²SCAN": -0.31, "PBEsol": -0.29, "RPBE": -0.29}, {"member": "Σ11 (113)[1-10] symmetric tilt boundary", "r²SCAN": -0.88, "PBEsol": -0.7, "RPBE": -0.67}, {"member": "Σ3 (112)[1-10] symmetric tilt boundary", "r²SCAN": -1.42, "PBEsol": -1.14, "RPBE": -1.05}, {"member": "Σ5 (310)[001] symmetric tilt boundary", "r²SCAN": -1.24, "PBEsol": -0.96, "RPBE": -0.9}, {"member": "Σ5 (210)[001] symmetric tilt boundary", "r²SCAN": -1.53, "PBEsol": -1.32, "RPBE": -1.23}], "agreement": {"margin": 0.05, "all methods": {"on_each_member's_sign": {"agree": 5, "disagree": 0}, "on_each_pair's_order": {"agree": 10, "disagree": 0}}, "PBEsol against r²SCAN": {"on_each_member's_sign": {"agree": 5, "disagree": 0}, "on_each_pair's_order": {"agree": 10, "disagree": 0}, "mean_difference": 0.194, "mean_absolute_difference_as_percent_of_the_mean_size": 18.0, "mean_absolute_difference_in_changes_between_members_as_percent_of_their_mean_size": 20.8}, "RPBE against r²SCAN": {"on_each_member's_sign": {"agree": 5, "disagree": 0}, "on_each_pair's_order": {"agree": 10, "disagree": 0}, "mean_difference": 0.248, "mean_absolute_difference_as_percent_of_the_mean_size": 23.0, "mean_absolute_difference_in_changes_between_members_as_percent_of_their_mean_size": 27.9}}}]}